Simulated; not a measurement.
{"series": "Selective deposition: MoCl₅ [molybdenum pentachloride] on a layer of SiMe₂(nBu)(NMe₂) [butyl(dimethylamino)dimethylsilane] on each surface", "what_changes": "the surface", "about": "These values are gathered from the members' own records, and the series may have further members that aren't given here. A pair of members is compared in the methods that have both. The methods disagree on it if two put it in opposite orders, each by more than any stated margin, and it's otherwise too close to tell if one is within that margin. Signs are counted likewise. A percentage is null where the mean size is within the margin. Agreement between methods doesn't show that they're right.", "quantities": [{"quantity": "the whole precursor's adsorption energy on the full layer, in eV", "methods_and_checks": ["Plane-wave PAW DFT on slabs in the DFT code. Learned potentials proposed the structures, r²SCAN+rVV10 converged them, and any other method is a single point on those. Energies have no zero-point terms. Each member has the fastest of its searched reactions, by transition-state theory at 250 °C and 10 Pa, so the sort can change along the series. A product can fall back until its by-product leaves, or until a further step uses it up, which is assumed to take a second. An H atom that splits off an arriving molecule on a metal is assumed not to return. The layer is one packing in a small periodic cell, on an ideal slab, and a missing molecule repeats in every cell. A real layer has a range of gaps, and boundaries and dirt, and can spread aside to make room. A co-reactant can also change it, as by hydrolysing a silane's remaining ligands. So these numbers don't say whether a real film grows. No barrier in a layer has been checked against a measurement. Forty cases on layers were searched again, from another seed and with twice the effort. In r²SCAN+rVV10, 76 bound states moved by 0.06 eV on average (5% of the binding), and three were lower by 0.2 to 0.9 eV. 126 reactions' tops moved by 0.15 eV (13% of their mean distance from the gas's level): 12 were lower by 0.2 to 1.3 eV, and 14 higher by 0.2 to 1.0. So the fastest rate at 250 °C moved over a hundredfold on 17 of 75 faces. Both searches share their potentials and their rules for sites, and can miss the same path. These are calculated steps on ideal slabs, and no forecast of whether or where a film grows, even where the methods agree. A rule that we built on such steps called 22 of 50 published cases of selective deposition rightly (44%), where always saying “no selectivity” gets 25."], "members": [{"member": "amorphous Al₂O₃ with 7.2 OH per nm²", "r²SCAN+rVV10": -0.64, "rev-vdW-DF2": -0.57, "optB88-vdW": -0.83, "HSE06-D3(BJ)": -0.72}, {"member": "amorphous SiO₂ with 4.1 OH per nm²", "r²SCAN+rVV10": -0.67, "rev-vdW-DF2": -0.61, "optB88-vdW": -0.88, "HSE06-D3(BJ)": -0.83}, {"member": "bare Mo(110)", "note": "It's held by a transfer of charge, with no bond, and so this depends on its coverage.", "r²SCAN+rVV10": -2.58, "rev-vdW-DF2": -2.06, "optB88-vdW": -2.3}, {"member": "bare W(110)", "r²SCAN+rVV10": -5.84, "rev-vdW-DF2": -5.28, "optB88-vdW": -5.31}], "agreement": {"margin": 0.1, "all methods": {"on_each_member's_sign": {"agree": 4, "disagree": 0}, "on_each_pair's_order": {"agree": 5, "disagree": 0, "too_close_to_tell": 1}}, "rev-vdW-DF2 against r²SCAN+rVV10": {"on_each_member's_sign": {"agree": 4, "disagree": 0}, "on_each_pair's_order": {"agree": 5, "disagree": 0, "too_close_to_tell": 1}, "mean_difference": 0.302, "mean_absolute_difference_as_percent_of_the_mean_size": 12.4, "mean_absolute_difference_in_changes_between_members_as_percent_of_their_mean_size": 11.1}, "optB88-vdW against r²SCAN+rVV10": {"on_each_member's_sign": {"agree": 4, "disagree": 0}, "on_each_pair's_order": {"agree": 5, "disagree": 0, "too_close_to_tell": 1}, "mean_difference": 0.103, "mean_absolute_difference_as_percent_of_the_mean_size": 12.4, "mean_absolute_difference_in_changes_between_members_as_percent_of_their_mean_size": 15.4}, "HSE06-D3(BJ) against r²SCAN+rVV10": {"on_each_member's_sign": {"agree": 2, "disagree": 0}, "on_each_pair's_order": {"agree": 0, "disagree": 0, "too_close_to_tell": 1}, "mean_difference": -0.12, "mean_absolute_difference_as_percent_of_the_mean_size": 18.3, "mean_absolute_difference_in_changes_between_members_as_percent_of_their_mean_size": null}}}, {"quantity": "the energy of the fastest reaction's top on the full layer, from the reactants, in eV", "methods_and_checks": ["Plane-wave PAW DFT on slabs in the DFT code. Learned potentials proposed the structures, r²SCAN+rVV10 converged them, and any other method is a single point on those. Energies have no zero-point terms. Each member has the fastest of its searched reactions, by transition-state theory at 250 °C and 10 Pa, so the sort can change along the series. A product can fall back until its by-product leaves, or until a further step uses it up, which is assumed to take a second. An H atom that splits off an arriving molecule on a metal is assumed not to return. The layer is one packing in a small periodic cell, on an ideal slab, and a missing molecule repeats in every cell. A real layer has a range of gaps, and boundaries and dirt, and can spread aside to make room. A co-reactant can also change it, as by hydrolysing a silane's remaining ligands. So these numbers don't say whether a real film grows. No barrier in a layer has been checked against a measurement. Forty cases on layers were searched again, from another seed and with twice the effort. In r²SCAN+rVV10, 76 bound states moved by 0.06 eV on average (5% of the binding), and three were lower by 0.2 to 0.9 eV. 126 reactions' tops moved by 0.15 eV (13% of their mean distance from the gas's level): 12 were lower by 0.2 to 1.3 eV, and 14 higher by 0.2 to 1.0. So the fastest rate at 250 °C moved over a hundredfold on 17 of 75 faces. Both searches share their potentials and their rules for sites, and can miss the same path. These are calculated steps on ideal slabs, and no forecast of whether or where a film grows, even where the methods agree. A rule that we built on such steps called 22 of 50 published cases of selective deposition rightly (44%), where always saying “no selectivity” gets 25."], "members": [{"member": "amorphous Al₂O₃ with 7.2 OH per nm²", "note": "O–[C₆H₁₅Si]* + MoCl₅ → O–MoCl₄* + [C₆H₁₅Si]Cl, where the inhibitor's group is in square brackets. Somewhere on its path other bonds changed too, or an inhibitor was pushed up.", "r²SCAN+rVV10": 1.15, "rev-vdW-DF2": 1.22, "optB88-vdW": 1.01, "HSE06-D3(BJ)": 1.01}, {"member": "amorphous SiO₂ with 4.1 OH per nm²", "note": "O–H* + MoCl₅ → O–MoCl₄* + HCl. Its top is a constrained structure, and no saddle.", "r²SCAN+rVV10": 0.5, "rev-vdW-DF2": 0.65, "optB88-vdW": 0.4, "HSE06-D3(BJ)": 0.4}, {"member": "bare Mo(110)", "note": "MoCl₅ → MoCl₄* + Cl*, where the product has changes beyond this equation (1 more Cl parted from the Mo). It's taken to have no barrier, which DFT didn't test. Somewhere on its path inhibitors have moved across the face, with no barrier calculated for that. Somewhere on its path other bonds changed too, or an inhibitor was pushed up."}, {"member": "bare W(110)", "note": "No further reaction was searched, since in the learned potential the precursor reacts freely with the face itself. The products of scission of its Mo–Cl bond didn't keep their bonds as DFT relaxed them."}], "agreement": {"margin": 0.1, "all methods": {"on_each_member's_sign": {"agree": 2, "disagree": 0}, "on_each_pair's_order": {"agree": 1, "disagree": 0}}, "rev-vdW-DF2 against r²SCAN+rVV10": {"on_each_member's_sign": {"agree": 2, "disagree": 0}, "on_each_pair's_order": {"agree": 1, "disagree": 0}, "mean_difference": 0.11, "mean_absolute_difference_as_percent_of_the_mean_size": 13.3, "mean_absolute_difference_in_changes_between_members_as_percent_of_their_mean_size": 12.3}, "optB88-vdW against r²SCAN+rVV10": {"on_each_member's_sign": {"agree": 2, "disagree": 0}, "on_each_pair's_order": {"agree": 1, "disagree": 0}, "mean_difference": -0.12, "mean_absolute_difference_as_percent_of_the_mean_size": 14.5, "mean_absolute_difference_in_changes_between_members_as_percent_of_their_mean_size": 6.2}, "HSE06-D3(BJ) against r²SCAN+rVV10": {"on_each_member's_sign": {"agree": 2, "disagree": 0}, "on_each_pair's_order": {"agree": 1, "disagree": 0}, "mean_difference": -0.12, "mean_absolute_difference_as_percent_of_the_mean_size": 14.5, "mean_absolute_difference_in_changes_between_members_as_percent_of_their_mean_size": 6.2}}}, {"quantity": "the whole precursor's adsorption energy on the layer with one molecule missing, in eV", "methods_and_checks": ["Plane-wave PAW DFT on slabs in the DFT code. Learned potentials proposed the structures, r²SCAN+rVV10 converged them, and any other method is a single point on those. Energies have no zero-point terms. Each member has the fastest of its searched reactions, by transition-state theory at 250 °C and 10 Pa, so the sort can change along the series. A product can fall back until its by-product leaves, or until a further step uses it up, which is assumed to take a second. An H atom that splits off an arriving molecule on a metal is assumed not to return. The layer is one packing in a small periodic cell, on an ideal slab, and a missing molecule repeats in every cell. A real layer has a range of gaps, and boundaries and dirt, and can spread aside to make room. A co-reactant can also change it, as by hydrolysing a silane's remaining ligands. So these numbers don't say whether a real film grows. No barrier in a layer has been checked against a measurement. Forty cases on layers were searched again, from another seed and with twice the effort. In r²SCAN+rVV10, 76 bound states moved by 0.06 eV on average (5% of the binding), and three were lower by 0.2 to 0.9 eV. 126 reactions' tops moved by 0.15 eV (13% of their mean distance from the gas's level): 12 were lower by 0.2 to 1.3 eV, and 14 higher by 0.2 to 1.0. So the fastest rate at 250 °C moved over a hundredfold on 17 of 75 faces. Both searches share their potentials and their rules for sites, and can miss the same path. These are calculated steps on ideal slabs, and no forecast of whether or where a film grows, even where the methods agree. A rule that we built on such steps called 22 of 50 published cases of selective deposition rightly (44%), where always saying “no selectivity” gets 25."], "members": [{"member": "amorphous Al₂O₃ with 7.2 OH per nm²", "r²SCAN+rVV10": -1.22, "rev-vdW-DF2": -0.98, "optB88-vdW": -1.28, "HSE06-D3(BJ)": -1.32}, {"member": "amorphous SiO₂ with 4.1 OH per nm²", "r²SCAN+rVV10": -0.68, "rev-vdW-DF2": -0.63, "optB88-vdW": -0.91, "HSE06-D3(BJ)": -0.87}, {"member": "bare Mo(110)", "r²SCAN+rVV10": -6.77, "rev-vdW-DF2": -6.25, "optB88-vdW": -6.22}, {"member": "bare W(110)", "r²SCAN+rVV10": -6.71, "rev-vdW-DF2": -6.2, "optB88-vdW": -6.21}], "agreement": {"margin": 0.1, "all methods": {"on_each_member's_sign": {"agree": 4, "disagree": 0}, "on_each_pair's_order": {"agree": 5, "disagree": 0, "too_close_to_tell": 1}}, "rev-vdW-DF2 against r²SCAN+rVV10": {"on_each_member's_sign": {"agree": 4, "disagree": 0}, "on_each_pair's_order": {"agree": 5, "disagree": 0, "too_close_to_tell": 1}, "mean_difference": 0.33, "mean_absolute_difference_as_percent_of_the_mean_size": 8.6, "mean_absolute_difference_in_changes_between_members_as_percent_of_their_mean_size": 7.1}, "optB88-vdW against r²SCAN+rVV10": {"on_each_member's_sign": {"agree": 4, "disagree": 0}, "on_each_pair's_order": {"agree": 5, "disagree": 0, "too_close_to_tell": 1}, "mean_difference": 0.19, "mean_absolute_difference_as_percent_of_the_mean_size": 8.7, "mean_absolute_difference_in_changes_between_members_as_percent_of_their_mean_size": 12.2}, "HSE06-D3(BJ) against r²SCAN+rVV10": {"on_each_member's_sign": {"agree": 2, "disagree": 0}, "on_each_pair's_order": {"agree": 1, "disagree": 0}, "mean_difference": -0.145, "mean_absolute_difference_as_percent_of_the_mean_size": 15.3, "mean_absolute_difference_in_changes_between_members_as_percent_of_their_mean_size": 16.7}}}, {"quantity": "the energy of the fastest reaction's top on the layer with one molecule missing, from the reactants, in eV", "methods_and_checks": ["Plane-wave PAW DFT on slabs in the DFT code. Learned potentials proposed the structures, r²SCAN+rVV10 converged them, and any other method is a single point on those. Energies have no zero-point terms. Each member has the fastest of its searched reactions, by transition-state theory at 250 °C and 10 Pa, so the sort can change along the series. A product can fall back until its by-product leaves, or until a further step uses it up, which is assumed to take a second. An H atom that splits off an arriving molecule on a metal is assumed not to return. The layer is one packing in a small periodic cell, on an ideal slab, and a missing molecule repeats in every cell. A real layer has a range of gaps, and boundaries and dirt, and can spread aside to make room. A co-reactant can also change it, as by hydrolysing a silane's remaining ligands. So these numbers don't say whether a real film grows. No barrier in a layer has been checked against a measurement. Forty cases on layers were searched again, from another seed and with twice the effort. In r²SCAN+rVV10, 76 bound states moved by 0.06 eV on average (5% of the binding), and three were lower by 0.2 to 0.9 eV. 126 reactions' tops moved by 0.15 eV (13% of their mean distance from the gas's level): 12 were lower by 0.2 to 1.3 eV, and 14 higher by 0.2 to 1.0. So the fastest rate at 250 °C moved over a hundredfold on 17 of 75 faces. Both searches share their potentials and their rules for sites, and can miss the same path. These are calculated steps on ideal slabs, and no forecast of whether or where a film grows, even where the methods agree. A rule that we built on such steps called 22 of 50 published cases of selective deposition rightly (44%), where always saying “no selectivity” gets 25."], "members": [{"member": "amorphous Al₂O₃ with 7.2 OH per nm²", "note": "O–H* + MoCl₅ → O–MoCl₄* + HCl.", "r²SCAN+rVV10": -0.12, "rev-vdW-DF2": 0.14, "optB88-vdW": -0.15, "HSE06-D3(BJ)": -0.21}, {"member": "amorphous SiO₂ with 4.1 OH per nm²", "note": "O–H* + MoCl₅ → O–MoCl₄* + HCl.", "r²SCAN+rVV10": -0.01, "rev-vdW-DF2": 0.09, "optB88-vdW": -0.17, "HSE06-D3(BJ)": -0.08}, {"member": "bare Mo(110)", "note": "MoCl₅ → its products* (Mo–Cl parted). It's taken to have no barrier, which DFT didn't test."}, {"member": "bare W(110)", "note": "MoCl₅ → MoCl₄* + Cl*, where the product has changes beyond this equation (2 more Cl parted from the Mo). Its top is a constrained structure, and no saddle. Somewhere on its path other bonds changed too, or an inhibitor was pushed up.", "r²SCAN+rVV10": -6.39, "rev-vdW-DF2": -5.83, "optB88-vdW": -5.8}], "agreement": {"margin": 0.1, "all methods": {"on_each_member's_sign": {"agree": 1, "disagree": 1, "too_close_to_tell": 1}, "on_each_pair's_order": {"agree": 2, "disagree": 0, "too_close_to_tell": 1}}, "rev-vdW-DF2 against r²SCAN+rVV10": {"on_each_member's_sign": {"agree": 1, "disagree": 1, "too_close_to_tell": 1}, "on_each_pair's_order": {"agree": 2, "disagree": 0, "too_close_to_tell": 1}, "mean_difference": 0.307, "mean_absolute_difference_as_percent_of_the_mean_size": 14.1, "mean_absolute_difference_in_changes_between_members_as_percent_of_their_mean_size": 7.2}, "optB88-vdW against r²SCAN+rVV10": {"on_each_member's_sign": {"agree": 2, "disagree": 0, "too_close_to_tell": 1}, "on_each_pair's_order": {"agree": 2, "disagree": 0, "too_close_to_tell": 1}, "mean_difference": 0.133, "mean_absolute_difference_as_percent_of_the_mean_size": 12.0, "mean_absolute_difference_in_changes_between_members_as_percent_of_their_mean_size": 11.8}, "HSE06-D3(BJ) against r²SCAN+rVV10": {"on_each_member's_sign": {"agree": 1, "disagree": 0, "too_close_to_tell": 1}, "on_each_pair's_order": {"agree": 1, "disagree": 0}, "mean_difference": -0.08, "mean_absolute_difference_as_percent_of_the_mean_size": null, "mean_absolute_difference_in_changes_between_members_as_percent_of_their_mean_size": 18.2}}}]}